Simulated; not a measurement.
{"formula": "Ba4TiRu3O12", "space_group": "R-3m", "property": "magnetic ordering temperature, exchange couplings and magnons", "method": {"name": "r²SCAN linear response, with a classical Monte Carlo", "program": "The DFT code and UppASD 6.0.2"}, "notes": ["These values belong to the calculated collinear order, which may well not be the real one, and another order would have others.", "The spins are turned slightly, with all the electrons free to relax, and the energy is mapped on E = −Σ J e·e over pairs of unit vectors, so a positive J favours parallel spins.", "The model leaves out anisotropy, which can hold a collinear order against a small gain.", "The Curie–Weiss temperature is much rougher than an ordering temperature, and can have the wrong sign where couplings compete.", "A coupling's neighbours are the number of such pairs that an atom of its first site has, on average.", "With the same couplings, quantum spins S would have mean-field and Curie–Weiss temperatures (S + 1)/S times as large as these classical ones.", "An element's sites are numbered as they come in the structure.", "The remaining notes are on the crystal's structure and ground state.", "r²SCAN can choose the wrong magnetic order, or give one to a crystal that really has none."], "caution": "Some of these results are doubtful; see the notes after them.", "structure": {"cell": {"a": 5.729, "c": 28.514}, "sites": [["Ba", "6c", 0, 0, 0.1262], ["Ba", "6c", 0, 0, 0.289], ["Ti", "3a", 0, 0, 0], ["Ru", "3b", 0, 0, 0.5], ["Ru", "6c", 0, 0, 0.4109], ["O", "18h", 0.1556, 0.8444, 0.4547], ["O", "18h", 0.1645, 0.8355, 0.0391]], "relaxed_in": "r²SCAN", "starting_structure": "a guess, made by putting other elements into another crystal's structure, and relaxing or resizing it with learned potentials"}, "values": {"neel_temperature_K": null, "mean_field_temperature_K": null, "curie_weiss_temperature_K": -276, "model_keeps_the_order": false, "magnon_bandwidth_meV": null, "mean_spins_with_what_they_induce_μB": {"Ru2": 2.69}, "chief_couplings": [{"pair": "Ru2–Ru2", "distance_Å": 5.08, "neighbours": 1, "spins": "opposed", "J_meV": 18.4}, {"pair": "Ru2–Ru2", "distance_Å": 5.53, "neighbours": 3, "spins": "opposed", "J_meV": -1.2}, {"pair": "Ru2–Ru2", "distance_Å": 5.73, "neighbours": 6, "spins": "parallel", "J_meV": -9.2}, {"pair": "Ru2–Ru2", "distance_Å": 7.66, "neighbours": 6, "spins": "opposed", "J_meV": -6.9}, {"pair": "Ru2–Ru2", "distance_Å": 7.96, "neighbours": 3, "spins": "opposed", "J_meV": 1.0}, {"pair": "Ru2–Ru2", "distance_Å": 10.06, "neighbours": 6, "spins": "parallel", "J_meV": 0.6}]}, "ground_state": {"method": "r²SCAN", "program": "dft", "energy_above_hull_meV_per_atom": 3, "magnetic_order": "antiferromagnetic"}, "notes_on_the_results": {"notes": ["In this calculation it is an insulator, with a gap of 0.36 eV. That is judged on a k-mesh, between whose points so narrow a gap may close. The moment on O1 (0.11 μB) counts as induced, and not as a spin. Induced moments are by Hirshfeld's partitioning.", "All of one atom's couplings add up to: Ru2 −29.3 meV. In such a sum each counts as positive where it favours this order. The model fades them out between 7 and 14 Å, and each sum is of the faded ones, though the chief couplings are given whole. In the model, parallel spins lie 21 meV per spin above this order, with the structure held.", "Cooled in UppASD, the model ends in a spiral or canted state, 49 meV per spin below this order. In that state the Ru2–Ru2 pairs at 5.08 Å that are opposed in this order have a mean cosine of +1.00, and the Ru2–Ru2 pairs at 5.73 Å that are parallel in this order have a mean cosine of −0.50.", "In a classical Monte Carlo (UppASD) the cooled state orders at 107 K, against 265 K in mean field. Since that state isn't the collinear order that was calculated, neither of its temperatures is given as a value. Couplings from small turns may not hold so far from the calculated order, so they suggest only that turning some spins would lower it. In one direction the order has next to no stiffness, so the Monte Carlo's figure depends much on the shape of the sample that was simulated, and isn't given as a value.", "The response is on a k-mesh of 108 points, with a smearing of 0.05 eV.", "The remaining notes are on the crystal's structure and ground state.", "Without a U, the gap in r²SCAN of a compound with moments on an open d shell can be several times too narrow.", "The ground state leaves out spin–orbit coupling, which is strong on Ru, and can change or remove the moments, and with them the order and any gap."]}, "run_times": {"this_property": ["r²SCAN single point (20 atoms, 64 k-points, spin-polarised, light settings): 30 s on 4 vCPUs (AMD EPYC).", "r²SCAN single point with exchange couplings (20 atoms, 108 k-points, spin-polarised): 8.2 min on 16 vCPUs (Intel Xeon).", "UppASD, classical Heisenberg Monte Carlo temperature scan with the model's ground state (2 spins and 82 couplings per cell, supercells of some thousands of spins): 9.4 min on 2 vCPUs (AMD EPYC).", "Together these used 2.5 vCPU-hours."]}}